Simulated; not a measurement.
{"reaction": "SiF4 + SiHCl → SiHClFSiF3", "what": "Insertion in the gas: SiHCl inserts into the Si–F bond.", "about": "One reaction of two uncharged molecules in the gas. The first is a precursor for atomic layer or chemical vapour deposition, a fragment of one or the product of its earlier exchanges, and the other a co-reactant, etchant, by-product or radical that it may meet. Such reactions run where doses overlap, and are only analogues of those on a surface. The reaction was listed by rule, so the same pair may react faster in another way, and its molecules may never have been made. Each is taken as a monomer, though some, such as BH3 and many of Al's, dimerise. Formulas show which atoms are joined, and no multiple bonds.", "method": {"program": "PySCF 2.15.1, in Gaussian basis sets with density fitting. Elements beyond Kr have scalar-relativistic core potentials, and lighter ones no relativity.", "search": "The learned potential OrbMol-v2 searched each molecule's shapes, conformers and spins. It sought the path from random guesses with the bonds half made, and by drawing the free molecules together, and followed each saddle down on both sides. Isomers of one complex are taken to interconvert freely.", "structures": "The lowest few forms of each molecule and the lowest path's saddles were relaxed in ωB97X-D3(BJ), in def2-TZVP with def2-SVP on C and H. So were that path's intermediates, and the reactants' complex and the deepest one where the potential binds them by over 34 kJ/mol, in one whole spin. That functional also gave the harmonic vibrations (by finite differences), the dipoles, the Mayer bond orders and the Hirshfeld charges, whose free atoms are spherical, spin-restricted Hartree–Fock ones.", "energies": "Single points on those structures in def2-TZVPD, with no counterpoise correction. ωB97M-V is the main method, and each molecule has the spin that is lowest in it. Open shells are unrestricted, and so is a singlet saddle, pair's complex or molecule with a partly filled d shell, where ωB97X-D3(BJ) finds that lower. Those states were tested for stability only in that functional, from which the others start. The d⁰ molecules of Cr, Ru and Os were tested too, unless a doubt says otherwise, but are taken as open shells only where all four functionals prefer that by 8 kJ/mol or more, since exact exchange favours it. Other singlet molecules are restricted and untested. r²SCAN has no exact exchange, and usually puts barriers too low. Spin–orbit coupling is left out, but for the levels of free O, OH and halogen atoms, which are from separate first-order PBE0 runs in our DFT code.", "CCSD(T)": "On restricted Hartree–Fock orbitals with a frozen core, in def2-TZVPP, plus MP2's change on going to def2-QZVPP. It isn't extrapolated to a complete basis. Transition metals' outer s and p shells, and the d shells of Ga to Br and In to I, are correlated in these valence bases with no counterpoise correction, which overbinds their saddles and complexes (by up to 26 kJ/mol, or 39%, in a few tests in MP2).", "thermal_terms": "Ideal gases at 1 bar, of rigid rotors with unscaled harmonic vibrations, each in one conformer. The entropy of modes under about 100 cm⁻¹ is damped by Grimme's formula. All the methods share these terms.", "rates": "Transition-state theory from the free reactants over each saddle, with Eckart's tunnelling. That is in series with their meeting, as hard spheres 5 Å across, and with the products' parting, by detailed balance with such a meeting (or for a single product, with its falling apart at kT/h). They're forward rates, in the limit of high pressure, with any complex in a steady state. An error of 10 kJ/mol changes one eightfold at 300 °C. The shared entropies' error can be tenfold too, and isn't in the spread."}, "known_errors": ["Against measurements on small molecules, ωB97M-V missed three of our five marks. Its reaction enthalpies are off by 7 kJ/mol on average (8%) in 27 cases with no transition metal, which passed, and by 20 (24%) in 14 with one, which missed. Its 16 rates of abstraction are off threefold on average, which passed. Its 12 other rates are off twentyfold, and their changes between like cases by 106%, which missed. The worst are its only two of transition metals: Ti(NMe2)4 with NH3 is ten million times too slow, for no known reason, and Fe(CO)4 with H2, which changes spin, 20,000 times too fast. Its 20 activation energies are off by 7 kJ/mol (42%), which missed. In that order CCSD(T), which lacks that Ti case, is off by 6%, 16%, elevenfold, eightfold and 21%. Four more cases have no calculated rate. Nearly all the rates are of silanes and germanes, and none is of Mo, W, Ru, Rh or Ir, nor of an exchange between centres, a silylation, an addition to an oxo or a transfer of O.", "In 47 random cases with a rate, most of them small, a separate search from other random starts gave one over ten times higher in 1 (2%), by 300,000 times, and over ten times lower in 2.", "DFT refines only the potential's lowest saddle for a stage, unless that fails. "], "molecules": {"SiF4": {"spin": "singlet", "reacting_bonds": ["Si–F 1.57 Å, order 1.20"], "charges_e": ["Si +0.69"], "dipole_D": 0.0, "symmetry_number": 12}, "SiHCl": {"spin": "singlet", "dipole_D": 1.05, "symmetry_number": 1}, "SiHClFSiF3": {"spin": "singlet", "reacting_bonds": ["Si–Si 2.33 Å, order 0.90", "Si–F 1.60 Å, order 1.13"], "charges_e": ["Si +0.50", "Si +0.37"], "dipole_D": 1.42, "symmetry_number": 1}}, "the_parted_bond_in_the_product": "Si–F 3.21 Å, order 0.00", "reaction_enthalpy_at_298_K_kJ_mol": {"ωB97M-V": -146.3, "PW6B95-D3(BJ)": -156.7, "PBE0-D3(BJ)": -170.6, "r²SCAN-D4": -172.3, "CCSD(T)": -147.4, "range": "26.0 kJ/mol, 16% of their mean size", "signs": "agree"}, "of_which_zero_point_kJ_mol": 9.6, "reaction_entropy_at_298_K_J_mol_K": -137.8, "ωB97M-V_reaction_free_energy_at_1_bar_kJ_mol": {"100 °C": -94.2, "200 °C": -79.5, "300 °C": -64.9, "400 °C": -50.4}, "paths": [{"whole_spin": "singlet", "tries": 192, "path": "The lowest found. A lower one may exist.", "stages": [{"saddle_between": "the reactants' complex and the product, by descents in DFT", "imaginary_mode_cm-1": "183i", "enthalpy_over_the_free_reactants_at_298_K_kJ_mol": {"ωB97M-V": 34.8, "PW6B95-D3(BJ)": 27.1, "PBE0-D3(BJ)": 21.9, "r²SCAN-D4": 15.3, "CCSD(T)": 50.5, "range": "35.2 kJ/mol, 118% of their mean size", "signs": "agree"}, "of_which_zero_point_kJ_mol": 4.5, "entropy_at_298_K_J_mol_K": -147.1, "parting": ["Si–F 1.71 Å, order 0.77"], "forming": ["Si–Si 2.46 Å, order 0.63", "Si–F 2.05 Å, order 0.36"], "charge_on_the_first_reactants_atoms_e": -0.14, "structure_Å": "F 0.00 0.00 0.00; Si 0.73 -1.26 0.64; F -0.46 -1.92 1.45; F 1.24 -2.00 -0.66; F 1.83 -0.29 1.53; Si 2.51 -2.14 2.11; H 2.62 -1.86 3.57; Cl 4.45 -2.12 1.50"}]}], "rates": {"°C": [100, 200, 300, 400], "log10_rate_constant_cm3_per_molecule_and_s": {"ωB97M-V": [-19.0, -17.9, -17.1, -16.5], "PW6B95-D3(BJ)": [-18.0, -17.0, -16.4, -15.9], "PBE0-D3(BJ)": [-17.2, -16.5, -15.9, -15.5], "r²SCAN-D4": [-16.3, -15.7, -15.3, -15.0], "CCSD(T)": [-21.2, -19.6, -18.5, -17.7], "range": [4.9, 3.9, 3.2, 2.7]}, "ωB97M-V_log10_chance_per_collision": [-9.6, -8.5, -7.7, -7.2], "ωB97M-V_limited_at_300_°C_by": "a saddle", "ωB97M-V_tunnelling_factor_at_the_highest_saddle": [1.0, 1.0, 1.0, 1.0]}, "doubts": ["A single product has to lose its energy in collisions, so at a reactor's low pressure the rate can be far lower, or the product may fall apart in another way."], "run_times": ["search over shapes, conformers and spins, with the learned potential OrbMol-v2, 3 runs (3 to 8 atoms): 14 to 18 s each on 4 vCPUs (AMD EPYC).", "ωB97X-D3(BJ) relaxations and vibrations, and single points in four functionals, in PySCF, 2 runs (5 to 8 atoms): 58 to 614 s each on 8 vCPUs (AMD EPYC).", "ωB97X-D3(BJ) relaxations and vibrations, and single points in four functionals, in PySCF (3 atoms): 33 s on 4 vCPUs (AMD EPYC).", "search for a reaction's path, with the learned potential OrbMol-v2, 2 runs (8 atoms): 154 to 197 s each on 16 vCPUs (AMD EPYC).", "ωB97X-D3(BJ) saddle search and vibrations, and single points in four functionals, in PySCF (8 atoms): 976 s on 8 vCPUs (Intel Xeon).", "CCSD(T) in a triple-zeta basis, and MP2 in that and a quadruple-zeta one, in PySCF, 2 runs (8 atoms): 802 to 980 s each on 16 vCPUs (AMD EPYC, Intel Xeon).", "CCSD(T) in a triple-zeta basis, and MP2 in that and a quadruple-zeta one, in PySCF (5 atoms): 86 s on 8 vCPUs (AMD EPYC).", "CCSD(T) in a triple-zeta basis, and MP2 in that and a quadruple-zeta one, in PySCF (3 atoms): 40 s on 4 vCPUs (AMD EPYC)."]}